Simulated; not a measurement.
{"series": "On the (100) face of a rock-salt oxide, SOCl₂ hands one Cl to a metal atom, while the rest of it bonds to an O atom", "what_changes": "the compound", "about": "These values are gathered from the members' own records, and the series may have further members that aren't given here. A pair of members is compared in the methods that have both. The methods disagree on it if two put it in opposite orders, each by more than any stated margin, and it's otherwise too close to tell if one is within that margin. Signs are counted likewise. A percentage is null where the mean size is within the margin. Agreement between methods doesn't show that they're right.", "quantities": [{"quantity": "the largest rise on the whole way from the reactants to the products, any desorption included, in eV", "methods_and_checks": ["A model of a step in thermal atomic layer etching. Materials and reagents are varied systematically, so this pair needn't be a known or workable etch. A star marks what is bound to the surface. Each gas is the one written molecule, though some would condense or form dimers, as those of Al and Ga do strongly. Plane-wave PAW DFT on slabs in the DFT code, with no zero-point terms. A learned potential proposed the structures, r²SCAN+rVV10 converged them, and any other method is a single point on those. This sort of step hasn't been checked against measurements on surfaces. RPBE has no dispersion term, so can put a state that dispersion binds, as it does a large adsorbed molecule, far too high. The methods' agreement is therefore also counted without it. A search with twice the effort and another seed led DFT to a highest saddle or a product over 0.1 eV lower in 8 of 28 repeated cases (by up to 1.19 eV), and to another sort of outcome in 3. On bare oxides alone, it found a lower one in 4 of 7. Products in which the halogen has also taken the site of one of the surface's O weren't sought, so the series leave out the few that turned up. "], "members": [{"member": "CoO", "note": "O* + SOCl₂ → O–SOCl* + Cl*. S goes to a bridging O that isn't bonded to that Co atom. The total spin changes on the way. Another pose relaxed to a reacted state, so there may be an easier way. Only a part of the step has a saddle, so this path may rise further. The gap all but closes on the way. HSE06-D3(BJ) is less sure here. Its own record lists a doubt.", "r²SCAN+rVV10": 0.54, "HSE06-D3(BJ)": 0.28, "rev-vdW-DF2": 0.5, "RPBE": 0.59}, {"member": "MgO", "note": "O* + SOCl₂ → O–SOCl* + Cl*. S goes to a bridging O of the same Mg atom. The S–O bond is already made at the path's start, so its saddle is only a later part's, and an earlier one lies higher. Its own record lists a doubt.", "r²SCAN+rVV10": 0.8, "HSE06-D3(BJ)": 0.81, "rev-vdW-DF2": 0.7, "RPBE": 0.67}, {"member": "NiO", "note": "O* + SOCl₂ → O–SOCl* + Cl*. S goes to a bridging O that isn't bonded to that Ni atom. The S–O bond is already made at the path's start, so its saddle is only a later part's, and an earlier one may lie higher. Its path's highest saddle is another motion's."}], "agreement": {"margin": 0.03, "all methods but RPBE": {"on_each_member's_sign": {"agree": 2, "disagree": 0}, "on_each_pair's_order": {"agree": 1, "disagree": 0}}, "all methods": {"on_each_member's_sign": {"agree": 2, "disagree": 0}, "on_each_pair's_order": {"agree": 1, "disagree": 0}}, "HSE06-D3(BJ) against r²SCAN+rVV10": {"on_each_member's_sign": {"agree": 2, "disagree": 0}, "on_each_pair's_order": {"agree": 1, "disagree": 0}, "mean_difference": -0.125, "mean_absolute_difference_as_percent_of_the_mean_size": 20.1, "mean_absolute_difference_in_changes_between_members_as_percent_of_their_mean_size": 103.8}, "rev-vdW-DF2 against r²SCAN+rVV10": {"on_each_member's_sign": {"agree": 2, "disagree": 0}, "on_each_pair's_order": {"agree": 1, "disagree": 0}, "mean_difference": -0.07, "mean_absolute_difference_as_percent_of_the_mean_size": 10.4, "mean_absolute_difference_in_changes_between_members_as_percent_of_their_mean_size": 23.1}, "RPBE against r²SCAN+rVV10": {"on_each_member's_sign": {"agree": 2, "disagree": 0}, "on_each_pair's_order": {"agree": 1, "disagree": 0}, "mean_difference": -0.04, "mean_absolute_difference_as_percent_of_the_mean_size": 13.4, "mean_absolute_difference_in_changes_between_members_as_percent_of_their_mean_size": 69.2}}}, {"quantity": "the adsorption energy, in eV", "methods_and_checks": ["A model of a step in thermal atomic layer etching. Materials and reagents are varied systematically, so this pair needn't be a known or workable etch. A star marks what is bound to the surface. Each gas is the one written molecule, though some would condense or form dimers, as those of Al and Ga do strongly. Plane-wave PAW DFT on slabs in the DFT code, with no zero-point terms. A learned potential proposed the structures, r²SCAN+rVV10 converged them, and any other method is a single point on those. This sort of step hasn't been checked against measurements on surfaces. RPBE has no dispersion term, so can put a state that dispersion binds, as it does a large adsorbed molecule, far too high. The methods' agreement is therefore also counted without it. A search with twice the effort and another seed led DFT to a highest saddle or a product over 0.1 eV lower in 8 of 28 repeated cases (by up to 1.19 eV), and to another sort of outcome in 3. On bare oxides alone, it found a lower one in 4 of 7. Products in which the halogen has also taken the site of one of the surface's O weren't sought, so the series leave out the few that turned up. "], "members": [{"member": "CoO", "note": "O* + SOCl₂ → O–SOCl* + Cl*. The gas is bound as an adduct, by its S to the surface's O. It has pulled an O from its site. The gap all but closes on the way. HSE06-D3(BJ) is less sure here. Its own record lists a doubt.", "r²SCAN+rVV10": -2.32, "HSE06-D3(BJ)": -2.23, "rev-vdW-DF2": -2.27, "RPBE": -1.01}, {"member": "MgO", "note": "O* + SOCl₂ → O–SOCl* + Cl*. The gas is bound as an adduct, by its S to the surface's O. Its own record lists a doubt.", "r²SCAN+rVV10": -1.88, "HSE06-D3(BJ)": -2.11, "rev-vdW-DF2": -1.55, "RPBE": -0.71}, {"member": "NiO", "note": "O* + SOCl₂ → O–SOCl* + Cl*. The gas is bound as an adduct, by its S to the surface's O. It has pulled an O from its site. HSE06-D3(BJ) is less sure here. Its own record lists a doubt.", "r²SCAN+rVV10": -2.11, "HSE06-D3(BJ)": -2.05, "rev-vdW-DF2": -1.92, "RPBE": -0.69}], "agreement": {"margin": 0.03, "all methods but RPBE": {"on_each_member's_sign": {"agree": 3, "disagree": 0}, "on_each_pair's_order": {"agree": 2, "disagree": 1}}, "all methods": {"on_each_member's_sign": {"agree": 3, "disagree": 0}, "on_each_pair's_order": {"agree": 2, "disagree": 1}}, "HSE06-D3(BJ) against r²SCAN+rVV10": {"on_each_member's_sign": {"agree": 3, "disagree": 0}, "on_each_pair's_order": {"agree": 2, "disagree": 1}, "mean_difference": -0.0267, "mean_absolute_difference_as_percent_of_the_mean_size": 6.0, "mean_absolute_difference_in_changes_between_members_as_percent_of_their_mean_size": 72.7}, "rev-vdW-DF2 against r²SCAN+rVV10": {"on_each_member's_sign": {"agree": 3, "disagree": 0}, "on_each_pair's_order": {"agree": 3, "disagree": 0}, "mean_difference": 0.19, "mean_absolute_difference_as_percent_of_the_mean_size": 9.0, "mean_absolute_difference_in_changes_between_members_as_percent_of_their_mean_size": 63.6}, "RPBE against r²SCAN+rVV10": {"on_each_member's_sign": {"agree": 3, "disagree": 0}, "on_each_pair's_order": {"agree": 2, "disagree": 0, "too_close_to_tell": 1}, "mean_difference": 1.3, "mean_absolute_difference_as_percent_of_the_mean_size": 61.8, "mean_absolute_difference_in_changes_between_members_as_percent_of_their_mean_size": 56.8}}}, {"quantity": "the reaction energy, in eV", "methods_and_checks": ["A model of a step in thermal atomic layer etching. Materials and reagents are varied systematically, so this pair needn't be a known or workable etch. A star marks what is bound to the surface. Each gas is the one written molecule, though some would condense or form dimers, as those of Al and Ga do strongly. Plane-wave PAW DFT on slabs in the DFT code, with no zero-point terms. A learned potential proposed the structures, r²SCAN+rVV10 converged them, and any other method is a single point on those. This sort of step hasn't been checked against measurements on surfaces. RPBE has no dispersion term, so can put a state that dispersion binds, as it does a large adsorbed molecule, far too high. The methods' agreement is therefore also counted without it. A search with twice the effort and another seed led DFT to a highest saddle or a product over 0.1 eV lower in 8 of 28 repeated cases (by up to 1.19 eV), and to another sort of outcome in 3. On bare oxides alone, it found a lower one in 4 of 7. Products in which the halogen has also taken the site of one of the surface's O weren't sought, so the series leave out the few that turned up. "], "members": [{"member": "CoO", "note": "O* + SOCl₂ → O–SOCl* + Cl*. In its product 3 of the slab's own bonds to O have also parted. The gap all but closes on the way. HSE06-D3(BJ) is less sure here. Its own record lists a doubt.", "r²SCAN+rVV10": -2.16, "HSE06-D3(BJ)": -1.95, "rev-vdW-DF2": -2.28, "RPBE": -1.04}, {"member": "MgO", "note": "O* + SOCl₂ → O–SOCl* + Cl*. Its own record lists a doubt.", "r²SCAN+rVV10": -1.49, "HSE06-D3(BJ)": -1.76, "rev-vdW-DF2": -1.15, "RPBE": -0.36}, {"member": "NiO", "note": "O* + SOCl₂ → O–SOCl* + Cl*. HSE06-D3(BJ) is less sure here. It's to the lowest product that was found, and not the path's own. In that product the ligand is mainly on another metal atom than the reacting one. Its own record lists a doubt. In the lowest product the gas has also pulled O131 0.7 Å from its site, and its energy includes that.", "r²SCAN+rVV10": -1.79, "HSE06-D3(BJ)": -1.73, "rev-vdW-DF2": -1.64, "RPBE": -0.41}], "agreement": {"margin": 0.03, "all methods but RPBE": {"on_each_member's_sign": {"agree": 3, "disagree": 0}, "on_each_pair's_order": {"agree": 2, "disagree": 0, "too_close_to_tell": 1}}, "all methods": {"on_each_member's_sign": {"agree": 3, "disagree": 0}, "on_each_pair's_order": {"agree": 2, "disagree": 0, "too_close_to_tell": 1}}, "HSE06-D3(BJ) against r²SCAN+rVV10": {"on_each_member's_sign": {"agree": 3, "disagree": 0}, "on_each_pair's_order": {"agree": 2, "disagree": 0, "too_close_to_tell": 1}, "mean_difference": 0.0, "mean_absolute_difference_as_percent_of_the_mean_size": 9.9, "mean_absolute_difference_in_changes_between_members_as_percent_of_their_mean_size": 71.6}, "rev-vdW-DF2 against r²SCAN+rVV10": {"on_each_member's_sign": {"agree": 3, "disagree": 0}, "on_each_pair's_order": {"agree": 3, "disagree": 0}, "mean_difference": 0.123, "mean_absolute_difference_as_percent_of_the_mean_size": 11.2, "mean_absolute_difference_in_changes_between_members_as_percent_of_their_mean_size": 68.7}, "RPBE against r²SCAN+rVV10": {"on_each_member's_sign": {"agree": 3, "disagree": 0}, "on_each_pair's_order": {"agree": 3, "disagree": 0}, "mean_difference": 1.21, "mean_absolute_difference_as_percent_of_the_mean_size": 66.7, "mean_absolute_difference_in_changes_between_members_as_percent_of_their_mean_size": 38.8}}}]}